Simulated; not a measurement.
{"material": "P-4m2 AlInAs₂(100) [zincblende (110)] on Pca2₁ ZrO₂(110)", "family": "junctions of semiconductors and insulators", "design": {"substrate": "ZrO2 Pca2_1", "film": "AlInAs2", "fit": 1}, "method": "One abrupt interface between two stoichiometric slabs in vacuum, at 0 K, with the film strained to the substrate. Indices are on the axes of each space group's standard setting. Each crystal was relaxed beforehand in r²SCAN+rVV10 in VASP. The learned potential PET-MAD ranked its faces and endings, and with D3 chose the arrangement, and but for magnetic metals and some other magnets set the film's thinning and inner displacements and each slab's far face, which DFT holds as they are. r²SCAN+rVV10 in our DFT code (PAW, 480 eV, dipole correction) relaxed up to 6 Å on each side of the interface, and the same atoms of each slab alone, for up to three pairs of endings. The values are those of the pair with the highest work of separation less the cost of its two cuts, which is the potential's less what the bare slabs gain in DFT. Band edges are those of the unstrained bulk crystals in HSE06, plus any spin–orbit shift from r²SCAN in VASP, lined up by the atoms' potentials in each slab's middle, and followed to the interface along any field there.", "check_against_measurements": {"summary": "The valence offsets were compared with published measurements on 103 pairs, whatever face was measured, and the conduction offsets on 40, many of them derived from measured gaps. They were 0.91 and 0.93 eV off (root mean square). Half of the valence offsets were within 0.38 eV, but 19 missed by over 1 eV, and the worst by 3.9 eV. Sorted afterwards, those with a face that is said to be made neutral by a partly filled plane, or with a warning of a field, did no better than predicting no change, and those with a gap of over 6 eV were about 1.2 eV off. The work and the dipole are unchecked. About a fifth of the library was added after this comparison: most of its magnets, ordered alloys and semimetals, every crystal of over 24 atoms, and those with Pr, Nd or a noble gas.", "properties": {"valence offset": {"bar": "missed, with a mean error in a change of 0.92 eV, against a bar of 0.35 and 1.76 for predicting no change", "least_change_taken_as_resolved": "0.95 eV"}, "conduction offset": {"bar": "missed, with a mean error in a change of 0.70 eV, against a bar of 0.35 and 1.42 for predicting no change", "least_change_taken_as_resolved": "0.95 eV"}}}, "warnings": ["Under this face, AlInAs₂'s ordered cell has planes with unlike shares of In and Al, where a random alloy's are alike. So its bare levels and the values belong to this ordering and ending, and needn't be the alloy's.", "AlInAs₂ is a small ordered cell, which stands for a crystal whose mixed atoms are usually disordered. Its gap and band edges may differ from a random one's by a few tenths of an eV.", "Nothing tests how far the two crystals would react in time, or whether this interface could be grown. Other faces, endings or oxygen contents can give very different values."], "substrate": {"formula": "ZrO2", "space_group": "Pca2_1", "lattice_lengths_A": [5.272, 5.064, 5.085], "face": "(110)", "cells_in_the_ending": 1, "outer_planes_before_relaxing": "ZrO₃, Zr at 0.4 Å, O at 0.9 Å, O at 1.3 Å", "on_the_relaxed_bare_face": "each element's outermost atom lies at a depth of 0.0 Å for O and 0.4 Å for Zr", "hse06_gap_eV": 5.5, "r2scan_rvv10_gap_without_spin_orbit_coupling_eV": 4.39, "spin_orbit_coupling_included": true, "bare_ionisation_energy_eV": 6.95, "bare_electron_affinity_eV": 1.45}, "film": {"formula": "AlInAs2", "space_group": "P-4m2", "lattice_lengths_A": [4.14, 4.14, 5.898], "face": "(100)", "cells_in_the_ending": 1, "outer_planes_before_relaxing": "AlAs, InAs at 2.1 Å", "on_the_relaxed_bare_face": "each element's outermost atom lies at a depth of 0.0 Å for As, 0.8 Å for Al and 2.2 Å for In", "note": "The lattice lengths are the unstrained crystal's, and the bare levels the strained film's.", "hse06_gap_eV": 1.4, "r2scan_rvv10_gap_without_spin_orbit_coupling_eV": 1.22, "spin_orbit_coupling_included": true, "bare_ionisation_energy_eV": 5.47, "bare_electron_affinity_eV": 4.07}, "fit": "3 cells of AlInAs₂(100) on 2 of ZrO₂(110), with [011] along [1-10], in 74.3 Å² and 192 atoms; the film is strained by +1.5% and +0.0% in the plane and −0.4% along its normal", "values": {"valence_offset_eV": 3.42, "conduction_offset_eV": -0.68, "work_of_separation_J_per_m2": 1.24, "shortest_distance_across_A": 1.78, "interface_dipole_eV": 1.94, "alignment": "straddling (type I), with the lower conduction edge in AlInAs₂ and the higher valence edge in AlInAs₂"}, "standard_errors": {}, "definitions": {"valence_offset_eV": "The film's valence edge less the substrate's.", "conduction_offset_eV": "The film's conduction edge less the substrate's.", "work_of_separation_J_per_m2": "The energy to part the interface into two relaxed slabs, with the film still strained.", "shortest_distance_across_A": "The shortest distance between an atom of the substrate and one of the film.", "interface_dipole_eV": "How far joining raises the film's levels against the substrate's, from where a common vacuum level puts them."}, "search": ["the learned potential PET-MAD, with D3's dispersion, relaxed 128 placings of 4 pairs of endings, and has a work of separation of 1.34 J/m² for this one", "ZrO₂ ends, before relaxing and in one cell of its face, in ZrO₃, Zr at 0.4 Å, O at 0.9 Å, O at 1.3 Å", "AlInAs₂ ends, before relaxing and in one cell of its face, in AlAs, InAs at 2.1 Å", "AlInAs₂'s indices are on its ordered cell's axes, and its (100) is the (110) face of its parent zincblende"], "other_endings": ["in the same DFT with ZrO₂ ending in O, Zr₂O at 0.6 Å, O₂ at 0.9 Å, ZrO₃ at 2.4 Å, which ranks 0.06 J/m² behind: valence offset +3.67 eV, conduction offset −0.43 eV, dipole +2.08 eV and work of separation 1.33 J/m², with a bare ionisation energy of 7.05 eV for ZrO₂ and Al–O nearest across (its joined cell's furthest atom, of O, moved 2.30 Å; less sure, for a rearranged joined cell and the start of a reaction or of mixing)", "in the same DFT with AlInAs₂ ending in InAs, AlAs at 2.1 Å, which ranks 0.50 J/m² behind: valence offset +2.81 eV, conduction offset −1.29 eV, dipole +1.20 eV and work of separation 0.74 J/m², with a bare ionisation energy of 5.34 eV for AlInAs₂ and In–O nearest across (its joined cell's furthest atom, of O, moved 0.95 Å; less sure, for the start of a reaction or of mixing)"], "bonding": "shortest distance across 1.78 Å (Al–O, the film's atom first); contacts within 1.17 times their covalent radii and 0.7 Å of both atoms' shortest: Al–O 4.0 per nm² at 1.78–1.82 Å, As–Zr 4.0 per nm² at 2.73–2.77 Å", "structure": {"cell_A": [[0.0, 7.31, 0.0], [-10.171, 0.0, 0.0], [0.0, 0.0, 56.0]], "symbols": "O O O Zr Zr O O Zr Zr O O O O O O Zr Zr O O Zr Zr O O O O O O Zr Zr O O Zr Zr O O O O O O Zr Zr O O Zr Zr O O O O O O Zr Zr O O Zr Zr O O O O O O Zr Zr O O Zr Zr O O O O O O Zr Zr O O Zr Zr O O O O O O Zr Zr O O Zr Zr O O O O O O Zr Zr O O Zr Zr O O O O O O Zr Zr O O Zr Zr O O O In As Al As In As Al As In As Al As In As Al As In As Al As In As Al As In As Al As In As Al As In As Al As In As Al As In As Al As In As Al As In As Al As In As Al As In As Al As In As Al As In As Al As In As Al As", "substrate_atoms": 120, "positions_from_the_learned_potential_A": [[-3.87, 3.36, 7.18], [-1.64, 0.46, 7.21], [-1.23, 3.26, 7.38], [-5.05, 4.95, 7.62], [-5.15, 1.58, 7.66], [-4.23, 6.87, 7.72], [-1.77, 5.37, 8.54], [-2.53, 3.38, 8.96], [-2.52, 7.21, 8.97], [-3.81, 1.69, 9.28], [-4.31, 4.56, 9.4], [-1.24, 1.62, 9.41], [-3.82, 6.86, 10.78], [-1.82, 3.97, 10.83], [-1.27, 6.76, 10.94], [-5.06, 1.26, 11.09], [-5.1, 5.09, 11.24], [-4.37, 3.1, 11.69], [-1.83, 1.59, 12.14], [-2.53, 6.93, 12.66], [-2.53, 3.4, 12.78], [-3.81, 5.25, 12.91], [-4.38, 0.7, 13.0], [-1.27, 5.11, 13.03], [-3.81, 3.08, 14.45], [-1.83, 0.18, 14.48], [-1.27, 2.94, 14.58], [-5.08, 4.8, 14.71], [-5.08, 1.26, 14.83], [-4.38, 6.6, 15.34], [-1.83, 5.1, 15.8], [-2.53, 3.13, 16.31], [-2.53, 6.9, 16.43], [-3.81, 1.45, 16.56], [-4.38, 4.2, 16.65], [-1.27, 1.31, 16.69], [-3.81, 6.58, 18.1], [-1.83, 3.69, 18.14], [-1.27, 6.45, 18.23], [-5.08, 0.99, 18.36], [-5.08, 4.77, 18.48], [-4.38, 2.8, 19.0], [-1.85, 1.26, 19.41], [-2.56, 6.62, 19.93], [-2.54, 3.08, 19.99], [-3.82, 4.93, 20.2], [-4.37, 0.39, 20.37], [-1.3, 4.83, 20.28], [-3.77, 2.74, 21.71], [-1.64, 7.07, 21.72], [-1.2, 2.64, 21.67], [-5.04, 4.41, 22.08], [-5.12, 0.81, 22.21], [-4.18, 6.16, 22.63], [-1.66, 4.69, 23.21], [-2.46, 2.68, 23.33], [-2.44, 6.71, 23.58], [-3.7, 1.04, 23.69], [-4.07, 3.75, 24.05], [-1.18, 1.13, 23.86], [-8.96, 3.36, 7.18], [-6.73, 0.46, 7.21], [-6.32, 3.26, 7.38], [-10.13, 4.95, 7.62], [-0.07, 1.58, 7.66], [-9.32, 6.87, 7.72], [-6.86, 5.37, 8.54], [-7.62, 3.38, 8.96], [-7.6, 7.21, 8.97], [-8.89, 1.69, 9.28], [-9.4, 4.56, 9.4], [-6.33, 1.62, 9.41], [-8.91, 6.86, 10.78], [-6.91, 3.97, 10.83], [-6.36, 6.76, 10.94], [-10.14, 1.26, 11.09], [-0.02, 5.09, 11.24], [-9.46, 3.1, 11.69], [-6.92, 1.59, 12.14], [-7.62, 6.93, 12.66], [-7.62, 3.4, 12.78], [-8.9, 5.25, 12.91], [-9.46, 0.7, 13.0], [-6.36, 5.11, 13.03], [-8.9, 3.08, 14.45], [-6.92, 0.18, 14.48], [-6.36, 2.94, 14.58], [-10.16, 4.8, 14.71], [-10.16, 1.26, 14.83], [-9.46, 6.6, 15.34], [-6.92, 5.1, 15.8], [-7.62, 3.13, 16.31], [-7.62, 6.9, 16.43], [-8.9, 1.45, 16.56], [-9.46, 4.2, 16.65], [-6.36, 1.31, 16.69], [-8.9, 6.58, 18.1], [-6.92, 3.69, 18.14], [-6.36, 6.45, 18.23], [-10.16, 0.99, 18.36], [-10.16, 4.77, 18.48], [-9.46, 2.8, 19.0], [-6.85, 1.32, 19.54], [-7.59, 6.65, 19.97], [-7.66, 3.09, 20.1], [-8.9, 5.01, 20.16], [-9.31, 0.53, 20.33], [-6.35, 4.71, 20.42], [-8.89, 3.11, 21.92], [-6.86, 7.04, 21.86], [-6.32, 2.55, 22.17], [-0.1, 4.64, 21.9], [-10.03, 1.05, 22.17], [-9.47, 6.33, 22.62], [-6.7, 4.81, 23.3], [-7.67, 3.05, 23.77], [-7.79, 6.5, 23.79], [-8.49, 1.22, 23.51], [-9.05, 4.4, 24.55], [-6.15, 0.13, 24.5], [-3.54, 6.9, 48.18], [-2.64, 1.92, 48.82], [-3.29, 2.88, 46.66], [-2.37, 5.2, 46.6], [-3.29, 6.55, 44.51], [-2.53, 1.78, 44.55], [-3.29, 2.88, 42.47], [-2.37, 5.2, 42.47], [-3.29, 6.54, 40.41], [-2.52, 1.75, 40.41], [-3.29, 2.88, 38.35], [-2.37, 5.2, 38.35], [-3.29, 6.54, 36.29], [-2.52, 1.75, 36.29], [-3.29, 2.88, 34.22], [-2.37, 5.2, 34.22], [-3.29, 6.54, 32.16], [-2.52, 1.75, 32.16], [-3.25, 2.86, 30.02], [-2.38, 5.2, 30.14], [-3.13, 6.72, 28.14], [-2.63, 1.95, 27.78], [-3.98, 3.73, 25.81], [-2.21, 5.45, 26.06], [-6.93, 4.46, 48.18], [-6.03, 6.8, 48.82], [-6.68, 0.44, 46.66], [-5.76, 2.76, 46.6], [-6.68, 4.12, 44.51], [-5.92, 6.65, 44.55], [-6.68, 0.44, 42.47], [-5.76, 2.76, 42.47], [-6.68, 4.1, 40.41], [-5.91, 6.62, 40.41], [-6.68, 0.44, 38.35], [-5.76, 2.76, 38.35], [-6.68, 4.1, 36.29], [-5.91, 6.62, 36.29], [-6.68, 0.44, 34.22], [-5.76, 2.76, 34.22], [-6.68, 4.1, 32.16], [-5.91, 6.62, 32.16], [-6.7, 0.46, 30.11], [-5.72, 2.74, 30.15], [-6.81, 4.2, 28.29], [-5.75, 6.6, 28.17], [-6.49, 0.51, 26.19], [-6.22, 2.91, 26.15], [-0.15, 2.03, 48.18], [-9.42, 4.36, 48.82], [-10.07, 5.32, 46.66], [-9.15, 0.32, 46.6], [-10.07, 1.68, 44.51], [-9.31, 4.21, 44.55], [-10.07, 5.31, 42.47], [-9.15, 0.32, 42.47], [-10.07, 1.66, 40.41], [-9.3, 4.18, 40.41], [-10.07, 5.31, 38.35], [-9.15, 0.32, 38.35], [-10.07, 1.66, 36.29], [-9.3, 4.18, 36.29], [-10.07, 5.31, 34.22], [-9.15, 0.32, 34.22], [-10.07, 1.66, 32.16], [-9.3, 4.18, 32.16], [-10.11, 5.3, 30.13], [-9.19, 0.29, 30.09], [-0.03, 1.51, 27.96], [-9.38, 4.0, 28.18], [-9.87, 5.05, 26.04], [-8.92, 7.26, 26.23]], "relaxed_positions_A": [[-3.87, 3.36, 7.18], [-1.64, 0.46, 7.21], [-1.23, 3.26, 7.38], [-5.05, 4.95, 7.62], [-5.15, 1.58, 7.66], [-4.23, 6.87, 7.72], [-1.77, 5.37, 8.54], [-2.53, 3.38, 8.96], [-2.52, 7.21, 8.97], [-3.81, 1.69, 9.28], [-4.31, 4.56, 9.4], [-1.24, 1.62, 9.41], [-3.82, 6.86, 10.78], [-1.82, 3.97, 10.83], [-1.27, 6.76, 10.94], [-5.06, 1.26, 11.09], [-5.1, 5.09, 11.24], [-4.37, 3.1, 11.69], [-1.83, 1.59, 12.14], [-2.53, 6.93, 12.66], [-2.53, 3.4, 12.78], [-3.81, 5.25, 12.91], [-4.38, 0.7, 13.0], [-1.27, 5.11, 13.03], [-3.81, 3.08, 14.45], [-1.83, 0.18, 14.48], [-1.27, 2.94, 14.58], [-5.08, 4.8, 14.71], [-5.08, 1.26, 14.83], [-4.38, 6.6, 15.34], [-1.83, 5.1, 15.8], [-2.53, 3.13, 16.31], [-2.53, 6.9, 16.43], [-3.81, 1.45, 16.56], [-4.38, 4.2, 16.65], [-1.27, 1.31, 16.69], [-3.81, 6.58, 18.1], [-1.83, 3.69, 18.14], [-1.27, 6.45, 18.23], [-5.08, 0.99, 18.36], [-5.08, 4.77, 18.48], [-4.38, 2.8, 19.0], [-1.86, 1.26, 19.4], [-2.57, 6.63, 19.96], [-2.55, 3.08, 20.01], [-3.82, 4.94, 20.18], [-4.38, 0.4, 20.38], [-1.29, 4.82, 20.27], [-3.77, 2.76, 21.72], [-1.61, 7.03, 21.72], [-1.2, 2.63, 21.66], [-5.05, 4.41, 22.12], [-5.14, 0.8, 22.26], [-4.16, 6.15, 22.62], [-1.65, 4.69, 23.2], [-2.45, 2.7, 23.34], [-2.43, 6.72, 23.62], [-3.68, 1.05, 23.7], [-4.06, 3.74, 24.07], [-1.17, 1.13, 23.85], [-8.96, 3.36, 7.18], [-6.73, 0.46, 7.21], [-6.32, 3.26, 7.38], [-10.13, 4.95, 7.62], [-0.07, 1.58, 7.66], [-9.32, 6.87, 7.72], [-6.86, 5.37, 8.54], [-7.62, 3.38, 8.96], [-7.6, 7.21, 8.97], [-8.89, 1.69, 9.28], [-9.4, 4.56, 9.4], [-6.33, 1.62, 9.41], [-8.91, 6.86, 10.78], [-6.91, 3.97, 10.83], [-6.36, 6.76, 10.94], [-10.14, 1.26, 11.09], [-0.02, 5.09, 11.24], [-9.46, 3.1, 11.69], [-6.92, 1.59, 12.14], [-7.62, 6.93, 12.66], [-7.62, 3.4, 12.78], [-8.9, 5.25, 12.91], [-9.46, 0.7, 13.0], [-6.36, 5.11, 13.03], [-8.9, 3.08, 14.45], [-6.92, 0.18, 14.48], [-6.36, 2.94, 14.58], [-10.16, 4.8, 14.71], [-10.16, 1.26, 14.83], [-9.46, 6.6, 15.34], [-6.92, 5.1, 15.8], [-7.62, 3.13, 16.31], [-7.62, 6.9, 16.43], [-8.9, 1.45, 16.56], [-9.46, 4.2, 16.65], [-6.36, 1.31, 16.69], [-8.9, 6.58, 18.1], [-6.92, 3.69, 18.14], [-6.36, 6.45, 18.23], [-10.16, 0.99, 18.36], [-10.16, 4.77, 18.48], [-9.46, 2.8, 19.0], [-6.85, 1.32, 19.52], [-7.59, 6.65, 19.99], [-7.65, 3.09, 20.13], [-8.89, 5.01, 20.14], [-9.32, 0.53, 20.31], [-6.34, 4.7, 20.42], [-8.89, 3.12, 21.9], [-6.85, 7.03, 21.85], [-6.32, 2.55, 22.17], [-0.1, 4.65, 21.9], [-10.03, 1.05, 22.18], [-9.44, 6.33, 22.59], [-6.7, 4.8, 23.31], [-7.68, 3.06, 23.8], [-7.8, 6.5, 23.83], [-8.47, 1.22, 23.46], [-9.06, 4.4, 24.56], [-6.13, 0.15, 24.44], [-3.52, 6.9, 48.2], [-2.62, 1.92, 48.85], [-3.28, 2.88, 46.68], [-2.36, 5.2, 46.62], [-3.27, 6.55, 44.53], [-2.51, 1.78, 44.57], [-3.27, 2.87, 42.49], [-2.36, 5.19, 42.49], [-3.27, 6.53, 40.43], [-2.5, 1.75, 40.43], [-3.27, 2.87, 38.37], [-2.36, 5.19, 38.37], [-3.27, 6.53, 36.31], [-2.5, 1.75, 36.31], [-3.27, 2.87, 34.25], [-2.36, 5.19, 34.25], [-3.27, 6.53, 32.18], [-2.5, 1.75, 32.18], [-3.23, 2.86, 30.04], [-2.37, 5.21, 30.14], [-3.13, 6.71, 28.14], [-2.61, 1.96, 27.77], [-3.96, 3.68, 25.84], [-2.2, 5.42, 26.05], [-6.91, 4.46, 48.2], [-6.01, 6.8, 48.85], [-6.67, 0.44, 46.68], [-5.75, 2.76, 46.62], [-6.66, 4.12, 44.53], [-5.9, 6.65, 44.57], [-6.66, 0.44, 42.49], [-5.75, 2.76, 42.49], [-6.66, 4.1, 40.43], [-5.89, 6.62, 40.43], [-6.66, 0.44, 38.37], [-5.75, 2.76, 38.37], [-6.66, 4.1, 36.31], [-5.89, 6.62, 36.31], [-6.66, 0.44, 34.25], [-5.75, 2.76, 34.25], [-6.66, 4.1, 32.18], [-5.89, 6.62, 32.18], [-6.67, 0.44, 30.12], [-5.71, 2.73, 30.16], [-6.8, 4.18, 28.3], [-5.74, 6.58, 28.14], [-6.47, 0.49, 26.17], [-6.22, 2.9, 26.13], [-0.13, 2.02, 48.2], [-9.4, 4.36, 48.85], [-10.06, 5.31, 46.68], [-9.14, 0.32, 46.62], [-10.05, 1.68, 44.53], [-9.29, 4.21, 44.57], [-10.05, 5.31, 42.49], [-9.14, 0.32, 42.49], [-10.05, 1.66, 40.43], [-9.28, 4.18, 40.43], [-10.05, 5.31, 38.37], [-9.14, 0.32, 38.37], [-10.05, 1.66, 36.31], [-9.28, 4.18, 36.31], [-10.05, 5.31, 34.25], [-9.14, 0.32, 34.25], [-10.05, 1.66, 32.18], [-9.28, 4.18, 32.18], [-10.1, 5.29, 30.16], [-9.17, 0.29, 30.1], [0.01, 1.52, 27.98], [-9.36, 4.01, 28.2], [-9.85, 5.06, 26.06], [-8.93, 7.29, 26.18]], "largest_force_eV_per_A": 0.075}, "run_times": ["structure search with the learned potential PET-MAD and D3 (192 atoms): 603 s on 16 vCPUs (AMD EPYC).", "r²SCAN+rVV10 potentials and edges of a bulk crystal in our DFT code, 2 runs (4 to 12 atoms): 4 to 8 s each on 16 vCPUs (AMD EPYC, Intel Xeon).", "HSE06 band edges of a bulk crystal in our DFT code, 2 runs (4 to 12 atoms): 7 to 8 s each on 16 vCPUs (AMD EPYC).", "r²SCAN+rVV10 relaxation of a slab in our DFT code, 7 runs (72 to 192 atoms): 38 to 912 s each on 16 vCPUs (Intel Xeon).", "r²SCAN+rVV10 single point of a slab in our DFT code, 7 runs (72 to 192 atoms): 67 to 463 s each on 16 vCPUs (Intel Xeon)."]}